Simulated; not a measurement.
{"material": "R-3m KPrO₂(0001) on Pmn2₁ Cu₂MgSiSe₄(110)", "family": "junctions of semiconductors and insulators", "design": {"substrate": "Cu2MgSiSe4", "film": "KPrO2", "fit": 1}, "method": "One abrupt interface between two stoichiometric slabs in vacuum, at 0 K, with the film strained to the substrate. Indices are on the axes of each space group's standard setting. Each crystal was relaxed beforehand in r²SCAN+rVV10 in VASP. The learned potential PET-MAD ranked its faces and endings, and with D3 chose the arrangement, and but for magnetic metals and some other magnets set the film's thinning and inner displacements and each slab's far face, which DFT holds as they are. r²SCAN+rVV10 in our DFT code (PAW, 480 eV, dipole correction) relaxed up to 6 Å on each side of the interface, and the same atoms of each slab alone, for up to three pairs of endings. The values are those of the pair with the highest work of separation less the cost of its two cuts, which is the potential's less what the bare slabs gain in DFT. Band edges are those of the unstrained bulk crystals in HSE06, plus any spin–orbit shift from r²SCAN in VASP, lined up by the atoms' potentials in each slab's middle, and followed to the interface along any field there.", "check_against_measurements": {"summary": "The valence offsets were compared with published measurements on 103 pairs, whatever face was measured, and the conduction offsets on 40, many of them derived from measured gaps. They were 0.91 and 0.93 eV off (root mean square). Half of the valence offsets were within 0.38 eV, but 19 missed by over 1 eV, and the worst by 3.9 eV. Sorted afterwards, those with a face that is said to be made neutral by a partly filled plane, or with a warning of a field, did no better than predicting no change, and those with a gap of over 6 eV were about 1.2 eV off. The work and the dipole are unchecked. About a fifth of the library was added after this comparison: most of its magnets, ordered alloys and semimetals, every crystal of over 24 atoms, and those with Pr, Nd or a noble gas.", "properties": {"valence offset": {"bar": "missed, with a mean error in a change of 0.92 eV, against a bar of 0.35 and 1.76 for predicting no change", "least_change_taken_as_resolved": "0.95 eV"}, "conduction offset": {"bar": "missed, with a mean error in a change of 0.70 eV, against a bar of 0.35 and 1.42 for predicting no change", "least_change_taken_as_resolved": "0.95 eV"}}}, "warnings": ["The 4f electrons of Pr are held in the core, as for a trivalent atom, by pslibrary's PAW files with an added f projector that was set by agreement with VASP.", "In real KPrO₂, 4f levels can lie inside this gap, which may then be narrower by over 1 eV, with a higher valence edge, and neither code has them.", "Nothing tests how far the two crystals would react in time, or whether this interface could be grown. Other faces, endings or oxygen contents can give very different values."], "caution": "Some of these results are doubtful; see the notes after them.", "substrate": {"formula": "Cu2MgSiSe4", "space_group": "Pmn2_1", "lattice_lengths_A": [7.916, 6.763, 6.495], "face": "(110)", "cells_in_the_ending": 1, "outer_planes_before_relaxing": "MgSe, CuSe at 0.4 Å, CuSe at 1.3 Å, SiSe at 1.8 Å", "on_the_relaxed_bare_face": "each element's outermost atom lies at a depth of 0.0 Å for Se, 1.0 Å for Cu, 1.0 Å for Mg and 1.7 Å for Si", "hse06_gap_eV": 2.12, "r2scan_rvv10_gap_without_spin_orbit_coupling_eV": 1.35, "spin_orbit_coupling_included": true, "bare_ionisation_energy_eV": 5.66, "bare_electron_affinity_eV": 3.54}, "film": {"formula": "KPrO2", "space_group": "R-3m", "lattice_lengths_A": [3.647, 3.647, 18.618], "face": "(0001)", "cells_in_the_ending": 2, "outer_planes_before_relaxing": "K, O₂ at 1.9 Å", "on_the_relaxed_bare_face": "each element's outermost atom lies at a depth of 0.0 Å for K, 1.5 Å for O and 2.7 Å for Pr", "note": "The lattice lengths are the unstrained crystal's, and the bare levels the strained film's.", "hse06_gap_eV": 5.02, "r2scan_rvv10_gap_without_spin_orbit_coupling_eV": 4.01, "spin_orbit_coupling_included": true, "bare_ionisation_energy_eV": 2.57, "bare_electron_affinity_eV": -2.46}, "fit": "6 cells of KPrO₂(0001) on 1 of Cu₂MgSiSe₄(110), with [1-100] along [001], in 67.6 Å² and 152 atoms; the film is strained by +2.8% and −4.8% in the plane and +1.0% along its normal", "values": {"valence_offset_eV": 1.51, "conduction_offset_eV": 4.42, "work_of_separation_J_per_m2": 0.19, "shortest_distance_across_A": 3.2, "interface_dipole_eV": -1.58, "alignment": "staggered (type II), with the lower conduction edge in Cu₂MgSiSe₄ and the higher valence edge in KPrO₂"}, "standard_errors": {"valence_offset_eV": 0.2, "conduction_offset_eV": 0.2, "interface_dipole_eV": 0.2}, "definitions": {"valence_offset_eV": "The film's valence edge less the substrate's.", "conduction_offset_eV": "The film's conduction edge less the substrate's.", "work_of_separation_J_per_m2": "The energy to part the interface into two relaxed slabs, with the film still strained.", "shortest_distance_across_A": "The shortest distance between an atom of the substrate and one of the film.", "interface_dipole_eV": "How far joining raises the film's levels against the substrate's, from where a common vacuum level puts them.", "standard_errors": "Rough allowances for tied endings, a field in a slab, charge in r²SCAN's bands or a semimetal's gap on the k-mesh. They aren't statistical, and leave out the method's own error."}, "search": ["the learned potential PET-MAD, with D3's dispersion, relaxed 32 placings, and has a work of separation of 0.61 J/m² for this one", "Cu₂MgSiSe₄ ends, before relaxing and in one cell of its face, in MgSe, CuSe at 0.4 Å, CuSe at 1.3 Å, SiSe at 1.8 Å", "KPrO₂(0001) is made neutral by a partly filled outer plane, and ends, before relaxing and in 2 cells of its face, in K, O₂ at 1.9 Å", "the potential has no spin, and was given La in place of Pr"], "other_endings": [], "bonding": "shortest distance across 3.20 Å (K–Se, the film's atom first); contacts within 1.17 times their covalent radii and 0.7 Å of both atoms' shortest: K–Se 5.9 per nm² at 3.20–3.70 Å, K–Cu 1.5 per nm² at 3.53 Å", "structure": {"cell_A": [[6.495, 0.0, 0.0], [0.0, 10.411, 0.0], [0.0, 0.0, 60.48]], "symbols": "Mg Se Cu Se Cu Se Si Se Se Si Se Cu Se Cu Se Mg Mg Se Cu Se Cu Se Si Se Se Si Se Cu Se Cu Se Mg Mg Se Cu Se Cu Se Si Se Se Si Se Cu Se Cu Se Mg Mg Se Cu Se Cu Se Si Se Se Si Se Cu Se Cu Se Mg Mg Se Cu Se Cu Se Si Se Se Si Se Cu Se Cu Se Mg K O O Pr Pr O O K K O O Pr Pr O O K K O O Pr Pr O O K K O O Pr Pr O O K K O O Pr Pr O O K K O O Pr Pr O O K K O O Pr Pr O O K K O O Pr Pr O O K K O O Pr Pr O O K", "substrate_atoms": 80, "positions_from_the_learned_potential_A": [[6.12, 7.32, 8.74], [3.87, 6.82, 7.72], [3.12, 8.77, 8.77], [0.9, 9.46, 8.29], [6.1, 3.32, 9.68], [3.95, 3.35, 8.87], [3.26, 5.42, 9.42], [0.95, 5.29, 9.47], [4.3, 10.22, 10.2], [0.1, 10.11, 10.31], [0.98, 1.76, 10.72], [3.43, 2.02, 10.75], [4.07, 6.18, 11.47], [6.49, 6.36, 11.41], [0.73, 8.61, 11.95], [3.32, 8.62, 11.97], [0.08, 2.63, 12.94], [3.99, 2.6, 12.98], [3.24, 4.85, 13.35], [0.86, 5.07, 13.35], [6.49, 9.43, 14.09], [4.1, 9.46, 14.3], [3.3, 1.18, 14.65], [1.01, 1.09, 14.74], [4.26, 5.82, 15.3], [0.06, 5.74, 15.4], [0.86, 7.86, 15.74], [3.24, 7.9, 15.95], [4.1, 1.85, 16.69], [6.49, 2.06, 16.69], [0.74, 4.32, 17.06], [3.33, 4.29, 17.1], [0.08, 8.65, 18.08], [3.99, 8.61, 18.13], [3.24, 0.46, 18.49], [0.86, 0.68, 18.5], [6.49, 5.03, 19.23], [4.1, 5.07, 19.44], [3.3, 7.2, 19.79], [1.01, 7.11, 19.89], [4.26, 1.43, 20.44], [0.06, 1.35, 20.54], [0.86, 3.47, 20.88], [3.24, 3.51, 21.1], [4.1, 7.87, 21.83], [6.49, 8.08, 21.84], [0.74, 10.34, 22.2], [3.33, 10.3, 22.24], [0.08, 4.26, 23.23], [3.99, 4.22, 23.27], [3.24, 6.48, 23.63], [0.86, 6.7, 23.64], [6.49, 0.64, 24.37], [4.1, 0.68, 24.59], [3.3, 2.8, 24.93], [1.01, 2.72, 25.03], [4.26, 7.45, 25.58], [0.06, 7.37, 25.68], [0.86, 9.49, 26.02], [3.24, 9.53, 26.24], [4.1, 3.47, 26.97], [6.49, 3.69, 26.98], [0.74, 5.94, 27.35], [3.28, 5.87, 27.25], [0.01, 10.28, 28.3], [3.91, 10.34, 28.4], [3.2, 2.3, 28.88], [0.78, 2.33, 28.88], [0.1, 6.5, 29.58], [4.15, 6.64, 29.57], [3.31, 8.71, 29.92], [1.0, 8.72, 30.13], [4.15, 3.1, 31.02], [6.46, 3.08, 30.93], [0.66, 5.17, 31.47], [2.85, 5.06, 30.7], [4.1, 9.45, 31.92], [6.33, 10.22, 31.54], [0.73, 1.71, 32.61], [2.61, 0.98, 31.07], [5.49, 0.51, 52.76], [0.87, 0.51, 51.0], [4.32, 9.18, 51.17], [3.05, 0.51, 50.03], [6.33, 9.18, 49.75], [5.16, 0.51, 48.58], [2.03, 9.18, 48.66], [4.13, 9.19, 46.75], [0.88, 0.51, 46.75], [6.33, 9.19, 44.86], [3.08, 0.51, 44.86], [1.97, 9.19, 43.62], [5.21, 0.51, 43.62], [4.1, 9.19, 42.38], [0.85, 0.51, 42.38], [3.05, 0.51, 40.49], [6.3, 9.19, 40.49], [5.23, 0.5, 38.72], [1.89, 9.18, 38.63], [0.86, 0.51, 37.26], [4.08, 9.18, 37.49], [3.02, 0.52, 36.34], [6.1, 9.19, 36.13], [4.83, 0.59, 34.53], [5.49, 3.98, 52.76], [0.87, 3.98, 51.0], [4.32, 2.24, 51.17], [3.05, 3.98, 50.03], [6.33, 2.24, 49.75], [5.16, 3.98, 48.58], [2.03, 2.24, 48.66], [4.13, 2.25, 46.75], [0.88, 3.98, 46.75], [6.33, 2.24, 44.86], [3.08, 3.98, 44.86], [1.97, 2.24, 43.62], [5.21, 3.98, 43.62], [4.1, 2.25, 42.38], [0.85, 3.98, 42.38], [3.05, 3.98, 40.49], [6.3, 2.25, 40.49], [5.25, 4.0, 38.71], [1.88, 2.26, 38.65], [0.87, 3.98, 37.24], [4.07, 2.26, 37.55], [3.06, 3.96, 36.29], [6.08, 2.25, 36.2], [4.99, 3.96, 34.38], [5.49, 7.45, 52.76], [0.87, 7.45, 51.0], [4.32, 5.71, 51.17], [3.05, 7.45, 50.03], [6.33, 5.71, 49.75], [5.16, 7.45, 48.58], [2.03, 5.71, 48.66], [4.13, 5.72, 46.75], [0.88, 7.45, 46.75], [6.33, 5.72, 44.86], [3.08, 7.45, 44.86], [1.97, 5.72, 43.62], [5.21, 7.45, 43.62], [4.1, 5.72, 42.38], [0.85, 7.45, 42.38], [3.05, 7.45, 40.49], [6.3, 5.72, 40.49], [5.26, 7.45, 38.69], [1.9, 5.72, 38.61], [0.88, 7.45, 37.23], [4.09, 5.72, 37.46], [3.06, 7.46, 36.26], [6.12, 5.71, 36.12], [5.09, 7.43, 34.35]], "relaxed_positions_A": [[6.12, 7.32, 8.74], [3.87, 6.82, 7.72], [3.12, 8.77, 8.77], [0.9, 9.46, 8.29], [6.1, 3.32, 9.68], [3.95, 3.35, 8.87], [3.26, 5.42, 9.42], [0.95, 5.29, 9.47], [4.3, 10.22, 10.2], [0.1, 10.11, 10.31], [0.98, 1.76, 10.72], [3.43, 2.02, 10.75], [4.07, 6.18, 11.47], [6.49, 6.36, 11.41], [0.73, 8.61, 11.95], [3.32, 8.62, 11.97], [0.08, 2.63, 12.94], [3.99, 2.6, 12.98], [3.24, 4.85, 13.35], [0.86, 5.07, 13.35], [6.49, 9.43, 14.09], [4.1, 9.46, 14.3], [3.3, 1.18, 14.65], [1.01, 1.09, 14.74], [4.26, 5.82, 15.3], [0.06, 5.74, 15.4], [0.86, 7.86, 15.74], [3.24, 7.9, 15.95], [4.1, 1.85, 16.69], [6.49, 2.06, 16.69], [0.74, 4.32, 17.06], [3.33, 4.29, 17.1], [0.08, 8.65, 18.08], [3.99, 8.61, 18.13], [3.24, 0.46, 18.49], [0.86, 0.68, 18.5], [6.49, 5.03, 19.23], [4.1, 5.07, 19.44], [3.3, 7.2, 19.79], [1.01, 7.11, 19.89], [4.26, 1.43, 20.44], [0.06, 1.35, 20.54], [0.86, 3.47, 20.88], [3.24, 3.51, 21.1], [4.1, 7.87, 21.83], [6.49, 8.08, 21.84], [0.74, 10.34, 22.2], [3.33, 10.3, 22.24], [0.08, 4.26, 23.23], [3.99, 4.22, 23.27], [3.24, 6.48, 23.63], [0.86, 6.7, 23.64], [6.49, 0.64, 24.37], [4.1, 0.68, 24.59], [3.3, 2.8, 24.93], [1.01, 2.72, 25.03], [4.26, 7.45, 25.58], [0.06, 7.37, 25.68], [0.86, 9.49, 26.02], [3.24, 9.53, 26.24], [4.1, 3.47, 26.97], [6.49, 3.69, 26.98], [0.74, 5.94, 27.35], [3.28, 5.88, 27.29], [0.04, 10.29, 28.34], [3.95, 10.34, 28.37], [3.21, 2.25, 28.89], [0.81, 2.33, 28.84], [0.09, 6.54, 29.57], [4.17, 6.66, 29.57], [3.35, 8.75, 29.94], [1.03, 8.72, 30.14], [4.19, 3.12, 30.94], [6.52, 3.07, 30.9], [0.7, 5.17, 31.41], [2.89, 5.06, 30.69], [4.16, 9.45, 31.94], [6.4, 10.21, 31.57], [0.71, 1.75, 32.64], [2.72, 1.04, 31.3], [5.45, 0.52, 52.84], [0.84, 0.51, 51.08], [4.29, 9.19, 51.25], [3.02, 0.52, 50.11], [6.3, 9.19, 49.83], [5.12, 0.52, 48.67], [2.0, 9.19, 48.74], [4.1, 9.19, 46.83], [0.85, 0.52, 46.83], [6.29, 9.19, 44.94], [3.04, 0.52, 44.94], [1.93, 9.19, 43.7], [5.18, 0.52, 43.7], [4.07, 9.19, 42.47], [0.82, 0.52, 42.47], [3.02, 0.52, 40.57], [6.26, 9.19, 40.57], [5.23, 0.51, 38.73], [1.87, 9.18, 38.64], [0.85, 0.52, 37.32], [4.06, 9.19, 37.56], [3.02, 0.53, 36.33], [6.07, 9.2, 36.16], [4.88, 0.55, 34.67], [5.45, 3.99, 52.84], [0.84, 3.98, 51.08], [4.29, 2.25, 51.25], [3.02, 3.99, 50.11], [6.3, 2.25, 49.83], [5.12, 3.99, 48.67], [2.0, 2.25, 48.74], [4.1, 2.25, 46.83], [0.85, 3.99, 46.83], [6.29, 2.25, 44.94], [3.04, 3.99, 44.94], [1.93, 2.25, 43.7], [5.18, 3.99, 43.7], [4.07, 2.25, 42.47], [0.82, 3.99, 42.47], [3.02, 3.99, 40.57], [6.26, 2.25, 40.57], [5.24, 3.99, 38.73], [1.87, 2.26, 38.65], [0.86, 3.99, 37.29], [4.06, 2.26, 37.59], [3.06, 3.97, 36.29], [6.06, 2.25, 36.19], [4.96, 3.98, 34.55], [5.45, 7.46, 52.84], [0.84, 7.45, 51.08], [4.29, 5.72, 51.25], [3.02, 7.46, 50.11], [6.3, 5.72, 49.83], [5.12, 7.46, 48.67], [2.0, 5.72, 48.74], [4.1, 5.72, 46.83], [0.85, 7.46, 46.83], [6.29, 5.72, 44.94], [3.04, 7.46, 44.94], [1.93, 5.72, 43.7], [5.18, 7.46, 43.7], [4.07, 5.72, 42.47], [0.82, 7.46, 42.47], [3.02, 7.46, 40.57], [6.26, 5.72, 40.57], [5.24, 7.46, 38.71], [1.88, 5.72, 38.62], [0.86, 7.46, 37.28], [4.07, 5.72, 37.55], [3.05, 7.46, 36.29], [6.08, 5.72, 36.16], [4.97, 7.43, 34.55]], "largest_force_eV_per_A": 0.035}, "notes_on_the_results": {"warnings": ["Alone, the slab of KPrO₂ has states deep in its gap, as a face that isn't fully reconstructed does. Its bare levels, the dipole and the work may therefore be far from a real surface's, and so may the line-up where the crystals hardly bond.", "In r²SCAN's narrower gaps the two crystals' bands overlap, so charge that passes between them may make the offsets too small.", "The joined cell has rearranged, moving an atom of Mg in Cu₂MgSiSe₄ by 1.4 Å, and another search could end elsewhere."]}, "run_times": ["structure search with the learned potential PET-MAD and D3 (152 atoms): 440 s on 16 vCPUs (AMD EPYC).", "r²SCAN+rVV10 potentials and edges of a bulk crystal in our DFT code, 2 runs (4 to 16 atoms): 7 to 14 s each on 16 vCPUs (AMD EPYC).", "HSE06 band edges of a bulk crystal in our DFT code (16 atoms): 12 s on 16 vCPUs (Intel Xeon).", "HSE06 band edges of a bulk crystal in our DFT code (4 atoms): 38 s on 16 vCPUs (AMD EPYC).", "r²SCAN+rVV10 relaxation of a slab in our DFT code, 3 runs (72 to 152 atoms): 99 to 2,068 s each on 16 vCPUs (Intel Xeon).", "r²SCAN+rVV10 single point of a slab in our DFT code, 3 runs (72 to 152 atoms): 57 to 724 s each on 16 vCPUs (Intel Xeon)."]}